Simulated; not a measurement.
{"material": "F-43m InAs(110) on Pm-3m CsPbCl₃(100)", "family": "junctions of semiconductors and insulators", "design": {"substrate": "CsPbCl3", "film": "InAs", "fit": 1}, "method": "One abrupt interface between two stoichiometric slabs in vacuum, at 0 K, with the film strained to the substrate. Indices are on the axes of each space group's standard setting. Each crystal was relaxed beforehand in r²SCAN+rVV10 in VASP. The learned potential PET-MAD ranked its faces and endings, and with D3 chose the arrangement, and but for magnetic metals and some other magnets set the film's thinning and inner displacements and each slab's far face, which DFT holds as they are. r²SCAN+rVV10 in our DFT code (PAW, 480 eV, dipole correction) relaxed up to 6 Å on each side of the interface, and the same atoms of each slab alone, for up to three pairs of endings. The values are those of the pair with the highest work of separation less the cost of its two cuts, which is the potential's less what the bare slabs gain in DFT. Band edges are those of the unstrained bulk crystals in HSE06, plus any spin–orbit shift, lined up by the atoms' potentials in each slab's middle, and followed to the interface along any field there. The spin–orbit shifts of CsPbCl₃ and InAs are HSE06's own, on that build. They're how far the whole zone's edges move, against the mean potential, when the coupling is turned on.", "check_against_measurements": {"summary": "The valence offsets were compared with published measurements on 103 pairs, whatever face was measured, and the conduction offsets on 40, many of them derived from measured gaps. They were 0.91 and 0.93 eV off (root mean square). Half of the valence offsets were within 0.38 eV, but 19 missed by over 1 eV, and the worst by 3.9 eV. Sorted afterwards, those with a face that is said to be made neutral by a partly filled plane, or with a warning of a field, did no better than predicting no change, and those with a gap of over 6 eV were about 1.2 eV off. The work and the dipole are unchecked. About a fifth of the library was added after this comparison: most of its magnets, ordered alloys and semimetals, every crystal of over 24 atoms, and those with Pr, Nd or a noble gas.", "properties": {"valence offset": {"bar": "missed, with a mean error in a change of 0.92 eV, against a bar of 0.35 and 1.76 for predicting no change", "least_change_taken_as_resolved": "0.95 eV"}, "conduction offset": {"bar": "missed, with a mean error in a change of 0.70 eV, against a bar of 0.35 and 1.42 for predicting no change", "least_change_taken_as_resolved": "0.95 eV"}}}, "known_limit": "Our DFT code often warns that a k-mesh, which is shifted off Γ, lacks the crystal's symmetry. For 107 bulk crystals with that warning, the HSE06 gaps were within 0.1 eV of VASP's. Its effect on the slabs is untested.", "warnings": ["Nothing tests how far the two crystals would react in time, or whether this interface could be grown. Other faces, endings or oxygen contents can give very different values."], "caution": "Some of these results are doubtful; see the notes after them.", "substrate": {"formula": "CsPbCl3", "space_group": "Pm-3m", "lattice_lengths_A": [5.625, 5.625, 5.625], "face": "(100)", "cells_in_the_ending": 1, "outer_planes_before_relaxing": "PbCl₂, CsCl at 2.8 Å", "on_the_relaxed_bare_face": "each element's outermost atom lies at a depth of 0.0 Å for Pb, 0.4 Å for Cl and 2.7 Å for Cs", "hse06_gap_eV": 1.34, "r2scan_rvv10_gap_without_spin_orbit_coupling_eV": 2.31, "spin_orbit_coupling_included": true, "bare_ionisation_energy_eV": 4.89, "bare_electron_affinity_eV": 3.55}, "film": {"formula": "InAs", "space_group": "F-43m", "lattice_lengths_A": [6.088, 6.088, 6.088], "face": "(110)", "cells_in_the_ending": 1, "outer_planes_before_relaxing": "InAs, InAs at 2.2 Å", "on_the_relaxed_bare_face": "each element's outermost atom lies at a depth of 0.0 Å for As and 0.7 Å for In", "note": "The lattice lengths are the unstrained crystal's, and the bare levels the strained film's.", "hse06_gap_eV": 0.27, "r2scan_rvv10_gap_without_spin_orbit_coupling_eV": 0.12, "spin_orbit_coupling_included": true, "bare_ionisation_energy_eV": 5.14, "bare_electron_affinity_eV": 4.87}, "fit": "6 cells of InAs(110) on 5 of CsPbCl₃(100), with [1-10] along [012], in 158.2 Å² and 232 atoms; the film is strained by +3.3% and −2.6% in the plane and −0.7% along its normal", "values": {"valence_offset_eV": 0.55, "conduction_offset_eV": -0.52, "work_of_separation_J_per_m2": 0.42, "shortest_distance_across_A": 2.55, "interface_dipole_eV": 0.8, "alignment": "straddling (type I), with the lower conduction edge in InAs and the higher valence edge in InAs"}, "standard_errors": {}, "definitions": {"valence_offset_eV": "The film's valence edge less the substrate's.", "conduction_offset_eV": "The film's conduction edge less the substrate's.", "work_of_separation_J_per_m2": "The energy to part the interface into two relaxed slabs, with the film still strained.", "shortest_distance_across_A": "The shortest distance between an atom of the substrate and one of the film.", "interface_dipole_eV": "How far joining raises the film's levels against the substrate's, from where a common vacuum level puts them."}, "search": ["the learned potential PET-MAD, with D3's dispersion, relaxed 32 placings of 2 pairs of endings, and has a work of separation of 0.37 J/m² for this one", "CsPbCl₃ ends, before relaxing and in one cell of its face, in PbCl₂, CsCl at 2.8 Å", "InAs ends, before relaxing and in one cell of its face, in InAs, InAs at 2.2 Å"], "other_endings": ["in the same DFT with CsPbCl₃ ending in CsCl, PbCl₂ at 2.8 Å, which ranks 0.16 J/m² behind: valence offset +0.67 eV, conduction offset −0.40 eV, dipole +1.27 eV and work of separation 0.26 J/m², with a bare ionisation energy of 4.53 eV for CsPbCl₃ and In–Cl nearest across (its joined cell's furthest atom, of Cl, moved 1.98 Å; less sure, for a field in a slab and a rearranged joined cell)"], "bonding": "shortest distance across 2.55 Å (In–Cl, the film's atom first); contacts within 1.17 times their covalent radii and 0.7 Å of both atoms' shortest: In–Cl 3.2 per nm² at 2.55–2.70 Å, As–Pb 1.9 per nm² at 2.88–2.96 Å", "structure": {"cell_A": [[5.625, 11.25, 0.0], [-11.25, 5.625, 0.0], [0.0, 0.0, 57.6]], "symbols": "Cs Cl Pb Cl Cl Cs Cl Pb Cl Cl Cs Cl Pb Cl Cl Cs Cl Pb Cl Cl Cs Cl Pb Cl Cl Cs Cl Pb Cl Cl Cs Cl Pb Cl Cl Cs Cl Pb Cl Cl Cs Cl Pb Cl Cl Cs Cl Pb Cl Cl Cs Cl Pb Cl Cl Cs Cl Pb Cl Cl Cs Cl Pb Cl Cl Cs Cl Pb Cl Cl Cs Cl Pb Cl Cl Cs Cl Pb Cl Cl Cs Cl Pb Cl Cl Cs Cl Pb Cl Cl Cs Cl Pb Cl Cl Cs Cl Pb Cl Cl In As In As In As In As In As In As In As In As In As In As In As In As In As In As In As In As In As In As In As In As In As In As In As In As In As In As In As In As In As In As In As In As In As In As In As In As In As In As In As In As In As In As In As In As In As In As In As In As In As In As In As In As In As In As In As In As In As In As In As In As In As In As In As In As In As In As", "substrate_atoms": 100, "positions_from_the_learned_potential_A": [[-5.63, 5.62, 7.35], [-2.85, 8.43, 6.8], [-2.82, 8.44, 9.57], [-5.63, 8.42, 9.71], [-2.83, 5.63, 9.71], [-5.63, 5.63, 12.5], [-2.81, 8.44, 12.5], [-2.81, 8.44, 15.31], [-5.63, 8.44, 15.31], [-2.81, 5.63, 15.31], [-5.63, 5.63, 18.13], [-2.81, 8.44, 18.13], [-2.81, 8.44, 20.94], [-5.63, 8.44, 20.94], [-2.81, 5.63, 20.94], [-5.63, 5.6, 23.34], [-2.52, 8.08, 23.81], [-3.22, 8.44, 26.61], [-5.67, 8.38, 25.34], [-3.02, 5.48, 27.23], [-5.63, 11.25, 7.35], [-2.85, 14.05, 6.8], [-2.82, 14.07, 9.57], [-5.63, 14.05, 9.71], [-2.83, 11.25, 9.71], [-5.63, 11.25, 12.5], [-2.81, 14.06, 12.5], [-2.81, 14.06, 15.31], [-5.63, 14.06, 15.31], [-2.81, 11.25, 15.31], [-5.63, 11.25, 18.13], [-2.81, 14.06, 18.13], [-2.81, 14.06, 20.94], [-5.63, 14.06, 20.94], [-2.81, 11.25, 20.94], [-5.62, 11.45, 23.52], [-2.86, 14.08, 23.75], [-2.32, 13.63, 26.82], [-5.19, 15.14, 27.3], [-2.99, 11.14, 25.76], [5.62, 11.25, 7.35], [-8.47, 8.43, 6.8], [-8.45, 8.44, 9.57], [-0.01, 2.8, 9.71], [-8.46, 5.63, 9.71], [0.0, 0.0, 12.5], [-8.44, 8.44, 12.5], [-8.44, 8.44, 15.31], [0.0, 2.81, 15.31], [-8.44, 5.63, 15.31], [0.0, 0.0, 18.13], [-8.44, 8.44, 18.13], [-8.44, 8.44, 20.94], [0.0, 2.81, 20.94], [-8.44, 5.63, 20.94], [-5.43, 16.72, 23.49], [-8.44, 9.38, 23.77], [-8.35, 8.44, 26.24], [0.1, 2.84, 25.51], [-8.33, 5.97, 25.46], [-0.01, 5.62, 7.35], [2.78, 8.43, 6.8], [2.8, 8.44, 9.57], [-0.01, 8.42, 9.71], [2.79, 5.63, 9.71], [0.0, 5.63, 12.5], [2.81, 8.44, 12.5], [2.81, 8.44, 15.31], [0.0, 8.44, 15.31], [2.81, 5.63, 15.31], [0.0, 5.63, 18.13], [2.81, 8.44, 18.13], [2.81, 8.44, 20.94], [0.0, 8.44, 20.94], [2.81, 5.63, 20.94], [-0.05, 5.7, 23.46], [2.75, 8.07, 23.77], [3.37, 8.77, 26.77], [-0.28, 8.84, 26.85], [-6.96, 11.59, 27.2], [-0.01, 11.25, 7.35], [-2.85, 2.8, 6.8], [-2.82, 2.81, 9.57], [-0.01, 14.05, 9.71], [2.79, 11.25, 9.71], [0.0, 11.25, 12.5], [-2.81, 2.81, 12.5], [-2.81, 2.81, 15.31], [-0.0, 14.06, 15.31], [2.81, 11.25, 15.31], [0.0, 11.25, 18.13], [-2.81, 2.81, 18.13], [-2.81, 2.81, 20.94], [-0.0, 14.06, 20.94], [2.81, 11.25, 20.94], [-0.02, 10.98, 23.76], [-3.24, 3.18, 23.72], [-2.47, 2.61, 26.38], [0.37, 12.81, 27.41], [3.07, 11.22, 25.5], [-1.66, 4.56, 50.05], [-1.41, 2.08, 50.8], [-0.19, 1.48, 48.51], [-9.08, 8.27, 48.39], [-2.04, 4.75, 46.26], [-1.54, 2.16, 46.31], [-0.18, 1.48, 44.16], [-9.07, 8.27, 44.16], [-3.93, 15.08, 42.02], [-1.57, 2.18, 42.02], [-0.18, 1.48, 39.88], [-5.32, 15.77, 39.88], [-2.06, 4.76, 37.75], [-1.57, 2.18, 37.75], [-0.18, 1.48, 35.61], [-9.07, 8.27, 35.61], [-2.07, 4.79, 33.48], [-1.56, 2.21, 33.48], [-0.2, 1.54, 31.33], [-9.06, 8.3, 31.35], [-1.8, 4.77, 29.5], [-1.51, 2.17, 29.11], [-7.29, 7.37, 50.05], [-7.03, 4.9, 50.8], [-5.81, 4.29, 48.51], [-3.45, 5.46, 48.39], [-7.66, 7.57, 46.26], [-7.17, 4.97, 46.31], [-5.81, 4.29, 44.16], [-3.44, 5.46, 44.16], [1.69, 12.26, 42.02], [-7.19, 4.99, 42.02], [-5.81, 4.29, 39.88], [0.31, 12.96, 39.88], [-7.68, 7.57, 37.75], [-7.19, 4.99, 37.75], [-5.81, 4.29, 35.61], [-3.44, 5.46, 35.61], [-7.66, 7.57, 33.51], [-7.16, 4.99, 33.45], [-5.86, 4.3, 31.24], [-3.49, 5.47, 31.35], [-7.33, 7.34, 29.67], [-7.18, 4.85, 28.98], [2.09, 12.06, 50.05], [2.34, 9.59, 50.8], [3.56, 8.98, 48.51], [-5.33, 15.77, 48.39], [1.71, 12.25, 46.26], [2.21, 9.66, 46.31], [3.57, 8.98, 44.16], [-5.32, 15.77, 44.16], [-5.81, 11.32, 42.02], [2.18, 9.68, 42.02], [3.57, 8.98, 39.88], [-7.19, 12.02, 39.88], [1.69, 12.26, 37.75], [2.18, 9.68, 37.75], [3.57, 8.98, 35.61], [-5.32, 15.77, 35.61], [1.72, 12.26, 33.52], [2.15, 9.66, 33.51], [3.58, 8.95, 31.42], [-5.4, 15.85, 31.54], [1.84, 12.23, 29.56], [2.31, 9.69, 29.27], [-3.54, 14.87, 50.05], [-3.28, 12.4, 50.8], [-2.06, 11.79, 48.51], [0.3, 12.96, 48.39], [-3.91, 15.07, 46.26], [-3.42, 12.47, 46.31], [-2.06, 11.79, 44.16], [0.31, 12.96, 44.16], [-0.18, 8.51, 42.02], [-3.44, 12.49, 42.02], [-2.06, 11.79, 39.88], [-1.57, 9.21, 39.88], [-3.93, 15.08, 37.75], [-3.44, 12.49, 37.75], [-2.06, 11.79, 35.61], [0.31, 12.96, 35.61], [-3.87, 15.06, 33.55], [-3.43, 12.46, 33.46], [-2.04, 11.74, 31.32], [0.25, 12.97, 31.45], [-3.85, 15.07, 29.68], [-3.42, 12.53, 29.23], [0.22, 8.31, 50.05], [0.47, 5.84, 50.8], [1.69, 5.23, 48.51], [-7.2, 12.02, 48.39], [-0.16, 8.5, 46.26], [0.33, 5.91, 46.31], [1.69, 5.23, 44.16], [-7.19, 12.02, 44.16], [-7.68, 7.57, 42.02], [0.31, 5.93, 42.02], [1.69, 5.23, 39.88], [-9.07, 8.27, 39.88], [-0.18, 8.51, 37.75], [0.31, 5.93, 37.75], [1.69, 5.23, 35.61], [-7.19, 12.02, 35.61], [-0.21, 8.49, 33.46], [0.32, 5.91, 33.45], [1.65, 5.27, 31.25], [-7.2, 12.0, 31.36], [0.13, 8.26, 29.36], [0.53, 5.74, 28.95], [-5.41, 11.12, 50.05], [-5.16, 8.65, 50.8], [-3.94, 8.04, 48.51], [-1.58, 9.21, 48.39], [-5.79, 11.32, 46.26], [-5.29, 8.72, 46.31], [-3.93, 8.04, 44.16], [-1.57, 9.21, 44.16], [-2.06, 4.76, 42.02], [-5.32, 8.74, 42.02], [-3.93, 8.04, 39.88], [-3.44, 5.46, 39.88], [-5.81, 11.32, 37.75], [-5.32, 8.74, 37.75], [-3.93, 8.04, 35.61], [-1.57, 9.21, 35.61], [-5.8, 11.32, 33.49], [-5.3, 8.74, 33.47], [-3.92, 8.06, 31.32], [-1.53, 9.16, 31.23], [-5.69, 11.22, 29.38], [-5.18, 8.68, 29.08]], "relaxed_positions_A": [[-5.63, 5.62, 7.35], [-2.85, 8.43, 6.8], [-2.82, 8.44, 9.57], [-5.63, 8.42, 9.71], [-2.83, 5.63, 9.71], [-5.63, 5.63, 12.5], [-2.81, 8.44, 12.5], [-2.81, 8.44, 15.31], [-5.63, 8.44, 15.31], [-2.81, 5.63, 15.31], [-5.63, 5.63, 18.13], [-2.81, 8.44, 18.13], [-2.81, 8.44, 20.94], [-5.63, 8.44, 20.94], [-2.81, 5.63, 20.94], [-5.64, 5.61, 23.32], [-2.51, 8.07, 23.83], [-3.21, 8.46, 26.59], [-5.66, 8.4, 25.36], [-3.04, 5.49, 27.25], [-5.63, 11.25, 7.35], [-2.85, 14.05, 6.8], [-2.82, 14.07, 9.57], [-5.63, 14.05, 9.71], [-2.83, 11.25, 9.71], [-5.63, 11.25, 12.5], [-2.81, 14.06, 12.5], [-2.81, 14.06, 15.31], [-5.63, 14.06, 15.31], [-2.81, 11.25, 15.31], [-5.63, 11.25, 18.13], [-2.81, 14.06, 18.13], [-2.81, 14.06, 20.94], [-5.63, 14.06, 20.94], [-2.81, 11.25, 20.94], [-5.62, 11.44, 23.49], [-2.87, 14.07, 23.76], [-2.34, 13.63, 26.77], [-5.18, 15.15, 27.29], [-2.98, 11.15, 25.73], [5.62, 11.25, 7.35], [-8.47, 8.43, 6.8], [-8.45, 8.44, 9.57], [-0.01, 2.8, 9.71], [-8.46, 5.63, 9.71], [0.0, 0.0, 12.5], [-8.44, 8.44, 12.5], [-8.44, 8.44, 15.31], [0.0, 2.81, 15.31], [-8.44, 5.63, 15.31], [0.0, 0.0, 18.13], [-8.44, 8.44, 18.13], [-8.44, 8.44, 20.94], [0.0, 2.81, 20.94], [-8.44, 5.63, 20.94], [-5.43, 16.72, 23.46], [-8.43, 9.37, 23.77], [-8.33, 8.45, 26.24], [0.08, 2.84, 25.49], [-8.33, 5.97, 25.47], [-0.01, 5.62, 7.35], [2.78, 8.43, 6.8], [2.8, 8.44, 9.57], [-0.01, 8.42, 9.71], [2.79, 5.63, 9.71], [0.0, 5.63, 12.5], [2.81, 8.44, 12.5], [2.81, 8.44, 15.31], [0.0, 8.44, 15.31], [2.81, 5.63, 15.31], [0.0, 5.63, 18.13], [2.81, 8.44, 18.13], [2.81, 8.44, 20.94], [0.0, 8.44, 20.94], [2.81, 5.63, 20.94], [-0.04, 5.7, 23.44], [2.74, 8.08, 23.78], [3.37, 8.76, 26.75], [-0.27, 8.85, 26.84], [-6.96, 11.57, 27.2], [-0.01, 11.25, 7.35], [-2.85, 2.8, 6.8], [-2.82, 2.81, 9.57], [-0.01, 14.05, 9.71], [2.79, 11.25, 9.71], [0.0, 11.25, 12.5], [-2.81, 2.81, 12.5], [-2.81, 2.81, 15.31], [0.0, 14.06, 15.31], [2.81, 11.25, 15.31], [0.0, 11.25, 18.13], [-2.81, 2.81, 18.13], [-2.81, 2.81, 20.94], [0.0, 14.06, 20.94], [2.81, 11.25, 20.94], [-0.02, 10.97, 23.72], [-3.26, 3.19, 23.72], [-2.48, 2.61, 26.35], [0.36, 12.79, 27.39], [3.07, 11.23, 25.49], [-1.67, 4.56, 50.05], [-1.41, 2.09, 50.8], [-0.2, 1.48, 48.52], [-9.09, 8.27, 48.4], [-2.05, 4.75, 46.26], [-1.55, 2.16, 46.32], [-0.19, 1.48, 44.16], [-9.08, 8.27, 44.16], [-3.94, 15.08, 42.02], [-1.58, 2.18, 42.02], [-0.19, 1.48, 39.89], [-5.33, 15.77, 39.89], [-2.06, 4.76, 37.75], [-1.58, 2.18, 37.75], [-0.19, 1.48, 35.61], [-9.08, 8.27, 35.61], [-2.08, 4.79, 33.47], [-1.57, 2.21, 33.49], [-0.21, 1.54, 31.32], [-9.07, 8.3, 31.35], [-1.8, 4.75, 29.47], [-1.48, 2.15, 29.1], [-7.29, 7.37, 50.05], [-7.04, 4.9, 50.8], [-5.82, 4.29, 48.52], [-3.46, 5.46, 48.4], [-7.67, 7.57, 46.26], [-7.17, 4.98, 46.32], [-5.81, 4.29, 44.16], [-3.45, 5.46, 44.16], [1.69, 12.26, 42.02], [-7.2, 4.99, 42.02], [-5.81, 4.29, 39.89], [0.3, 12.96, 39.89], [-7.69, 7.58, 37.75], [-7.2, 4.99, 37.75], [-5.81, 4.29, 35.61], [-3.45, 5.46, 35.61], [-7.67, 7.57, 33.5], [-7.16, 4.99, 33.45], [-5.86, 4.3, 31.22], [-3.49, 5.46, 31.35], [-7.33, 7.33, 29.67], [-7.16, 4.85, 28.96], [2.08, 12.06, 50.05], [2.34, 9.59, 50.8], [3.55, 8.98, 48.52], [-5.34, 15.77, 48.4], [1.7, 12.25, 46.26], [2.2, 9.66, 46.32], [3.56, 8.98, 44.16], [-5.33, 15.77, 44.16], [-5.81, 11.33, 42.02], [2.17, 9.68, 42.02], [3.56, 8.98, 39.89], [-7.2, 12.02, 39.89], [1.69, 12.26, 37.75], [2.17, 9.68, 37.75], [3.56, 8.98, 35.61], [-5.33, 15.77, 35.61], [1.71, 12.26, 33.52], [2.15, 9.66, 33.5], [3.58, 8.95, 31.4], [-5.39, 15.85, 31.53], [1.84, 12.24, 29.53], [2.31, 9.69, 29.26], [-3.54, 14.87, 50.05], [-3.29, 12.4, 50.8], [-2.07, 11.79, 48.52], [0.29, 12.96, 48.4], [-3.92, 15.07, 46.26], [-3.42, 12.48, 46.32], [-2.06, 11.8, 44.16], [0.3, 12.96, 44.16], [-0.19, 8.51, 42.02], [-3.45, 12.49, 42.02], [-2.06, 11.8, 39.89], [-1.58, 9.21, 39.89], [-3.94, 15.08, 37.75], [-3.45, 12.49, 37.75], [-2.06, 11.8, 35.61], [0.3, 12.96, 35.61], [-3.88, 15.06, 33.54], [-3.43, 12.46, 33.46], [-2.05, 11.75, 31.3], [0.25, 12.98, 31.44], [-3.85, 15.06, 29.65], [-3.42, 12.52, 29.2], [0.21, 8.31, 50.05], [0.46, 5.84, 50.8], [1.68, 5.23, 48.52], [-7.21, 12.02, 48.4], [-0.17, 8.5, 46.26], [0.33, 5.91, 46.32], [1.69, 5.23, 44.16], [-7.2, 12.02, 44.16], [-7.69, 7.58, 42.02], [0.3, 5.93, 42.02], [1.69, 5.23, 39.89], [-9.08, 8.27, 39.89], [-0.19, 8.51, 37.75], [0.3, 5.93, 37.75], [1.69, 5.23, 35.61], [-7.2, 12.02, 35.61], [-0.22, 8.49, 33.45], [0.31, 5.91, 33.45], [1.65, 5.27, 31.23], [-7.2, 12.0, 31.36], [0.13, 8.26, 29.34], [0.54, 5.74, 28.92], [-5.42, 11.12, 50.05], [-5.16, 8.65, 50.8], [-3.95, 8.04, 48.52], [-1.59, 9.21, 48.4], [-5.8, 11.32, 46.26], [-5.3, 8.73, 46.32], [-3.94, 8.04, 44.16], [-1.58, 9.21, 44.16], [-2.06, 4.76, 42.02], [-5.33, 8.74, 42.02], [-3.94, 8.04, 39.89], [-3.45, 5.46, 39.89], [-5.81, 11.33, 37.75], [-5.33, 8.74, 37.75], [-3.94, 8.04, 35.61], [-1.58, 9.21, 35.61], [-5.8, 11.32, 33.49], [-5.3, 8.73, 33.46], [-3.93, 8.05, 31.3], [-1.53, 9.16, 31.23], [-5.69, 11.2, 29.37], [-5.18, 8.66, 29.05]], "largest_force_eV_per_A": 0.057}, "notes_on_the_results": {"warnings": ["The slab of CsPbCl₃ carries a field, by which its levels are put 0.15 eV higher at the interface than in its middle. The values are less sure for that.", "The joined cell has rearranged, moving an atom of Cl in CsPbCl₃ by 1.6 Å, and another search could end elsewhere.", "The comparison with measurements had no search of the whole zone, and took every spin–orbit shift from r²SCAN, so it doesn't test how the edges of CsPbCl₃ and InAs are found here."]}, "run_times": ["structure search with the learned potential PET-MAD and D3 (232 atoms): 665 s on 16 vCPUs (AMD EPYC).", "r²SCAN+rVV10 potentials and edges of a bulk crystal in our DFT code, 2 runs (2 to 5 atoms): 4 to 5 s each on 16 vCPUs (AMD EPYC).", "HSE06 band edges of a bulk crystal in our DFT code, 2 runs (2 to 5 atoms): 6 to 9 s each on 16 vCPUs (AMD EPYC).", "r²SCAN+rVV10 relaxation of a slab in our DFT code, 5 runs (100 to 232 atoms): 139 to 1,218 s each on 16 vCPUs (AMD EPYC, Intel Xeon).", "r²SCAN+rVV10 single point of a slab in our DFT code, 5 runs (100 to 232 atoms): 62 to 757 s each on 16 vCPUs (AMD EPYC, Intel Xeon).", "HSE06 band edges of CsPbCl₃, at listed points and over the zone, in our DFT code (5 atoms): 10 s on 16 vCPUs (AMD EPYC).", "HSE06 band edges of CsPbCl₃ over the zone, without and with spin–orbit coupling, each started from r²SCAN, in our DFT code (5 atoms): 109 s on 16 vCPUs (Intel Xeon).", "HSE06 band edges of InAs, at listed points and over the zone, in our DFT code (2 atoms): 9 s on 16 vCPUs (AMD EPYC).", "HSE06 band edges of InAs over the zone, without and with spin–orbit coupling, each started from r²SCAN, in our DFT code (2 atoms): 99 s on 16 vCPUs (Intel Xeon)."]}